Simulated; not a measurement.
{"subject": "The ideal tensile strength of the Σ5 (310)[001] symmetric tilt boundary of Cu (fcc), with W in place of Cu", "series": ["Tensile strength of the Σ5 (310)[001] symmetric tilt boundary of Cu (fcc) with guests, at 4.9 atoms per nm²", "Tensile strength of grain boundaries of Cu (fcc) with W"], "method": "Plane-wave PAW DFT in VASP 6.6.1 (our patched build, which its runs name), at 0 K, without vibrations or spin–orbit coupling. A periodic bicrystal is stretched along its boundaries' normal, with its width held at the bulk's and no shear strain, and its atoms are relaxed at each step. The strength is the highest normal stress on that path. r²SCAN, PBEsol and RPBE each have a path of their own, on their own lattice and with their own random shaking. The cell is too small for a crack or a dislocation to start locally, so this is an ideal strength, far above a real one. The cell has 40 sites, is 3.6 Å across at its narrowest, and has two equivalent boundaries about 12 Å apart. Their starting form was proposed by a search on potentials, relaxed by DFT in our DFT code, and scaled to VASP's lattice. Strains count from that clean cell's height. Each boundary has one W atom for every 0.20 nm², started at the site that was lowest for it in a wider cell, though another may be lower at this coverage. Whether so much would gather there isn't tested. A large guest's path starts compressed, and that of a small one on a site may start stretched. The clean boundary is pulled in the same cell, which may be wider than its smallest repeat, and so weaker. The steps are of 3% strain, until the stress has fallen by a fifth, or for three steps after its highest. A bicrystal goes on past such a fall while it has slid more than it has opened, and for up to six steps after its highest while its stress is rising again. Two more, of 1.5% and 0.75%, then start from the highest point so far, and from any earlier peak that it fell a fifth from. Each step's start is shaken by 0.02 Å, and relaxed without symmetry, by an optimiser of ours, to 0.008 eV/Å, or until its stress is 30% under the highest. So a stress that is marked as not fully relaxed shows only where we stopped, and might have fallen to nothing. No test for saddles follows, and the highest point usually lies slightly past an instability. The datasets are Cu and W_sv, the cutoff is 450 eV, and the Gaussian smearing is 0.15 eV. The bicrystal's mesh is 8×5×1. Stresses are corrected for the basis's own (Pulay) stress, which was found from the bulk's energies, and is +0.9 GPa in r²SCAN. The k-points that are listed for the lattice's runs are counted before the crystal's symmetry reduced them. The paths have no spin. r²SCAN's highest point is also solved from a start with parallel moments on its transition metals, though a rough first run in PBEsol can remove weak ones.", "known_errors": "In our tests, other shaking and a finer k-mesh changed 15 strengths of six boundaries by a median 2%, but one by over 10% (Cu with Bi), and moved Cu's stresses before the peak by up to 9% of its strength, and Al's by about 5%. Merely rerunning an Ir boundary that rearranges changed its strength by up to 12%. Doubling the cell's narrow side lowered the strength of Mo's Σ5 (310) by 11%, and made the Σ3 (111) of Mo and W give way sooner too, but didn't change that of NiAl's Σ5 (310). A second code, our DFT code, with the unstretched cell's height and shear relaxed, gave seven r²SCAN strengths from 5% lower to 0.5% higher. ", "lab_check": "This sort passed its lab check, of the sign of a guest's effect in metals, but with no margin. By the median of two or three boundaries, r²SCAN had the right sign for 36 of 37 pairs of guest and metal that mechanical tests find embrittled, and for 4 of 6 that they find strengthened. Three of those six changes are within 2% of zero, and it wrongly has Th weaken Ir by about 30%. Two more pairs had too few values. Most of the measurements are loose, and the strengths' sizes are unchecked.", "the_clean_boundary": {"strain_percent_and_stress_GPa": {"r²SCAN": [[0.0, 1.0], [3.0, 5.9], [6.0, 10.0], [9.0, 12.5], [12.0, 15.1], [15.0, 17.3], [15.75, 17.5], [16.5, 10.7, "not fully relaxed"], [18.0, 11.9, "not fully relaxed"], [21.0, 11.5, "not fully relaxed"], [24.0, 10.8, "not fully relaxed"]], "PBEsol": [[0.0, 0.9], [3.0, 6.2], [6.0, 10.4], [9.0, 13.7], [12.0, 16.0], [15.0, 18.0], [16.5, 18.6], [17.25, 11.4, "not fully relaxed"], [18.0, 12.5, "not fully relaxed"]], "RPBE": [[0.0, 0.6], [3.0, 4.5], [6.0, 7.5], [9.0, 9.6], [12.0, 11.4], [15.0, 12.7], [15.75, 12.6], [16.5, 8.4, "not fully relaxed"], [18.0, 8.3, "not fully relaxed"]]}, "strength_GPa": {"r²SCAN": 17.5, "PBEsol": 18.6, "RPBE": 12.7}, "r²SCAN_at_the_highest_stress": {"mean_sideways_stress_GPa": 12.2, "shear_stress_on_the_plane_GPa": 0.0}, "r²SCAN_structures": {"most_stretched_bond": {"atoms": "Cu–Cu", "length_A": {"at_0_percent": 2.89, "at_the_highest_stress": 4.15}, "its_nearer_atom_from_a_boundary_A": 0.0}, "roomiest_hole": {"at_0_percent": {"radius_to_the_nearest_nucleus_A": 2.0, "that_atom's_first_distance_from_a_boundary_A": 2}, "at_the_highest_stress": {"radius_to_the_nearest_nucleus_A": 2.2, "that_atom's_first_distance_from_a_boundary_A": 1}, "at_24_percent_not_fully_relaxed": {"radius_to_the_nearest_nucleus_A": 3.0, "that_atom's_first_distance_from_a_boundary_A": 2}}, "largest_sideways_slip_between_neighbours_A": {"at_the_highest_stress": 0.2, "at_24_percent_not_fully_relaxed": 2.2}}}, "the_boundary_with_W": {"strain_percent_and_stress_GPa": {"r²SCAN": [[0.0, 0.0], [3.0, 5.6], [6.0, 10.4], [9.0, 14.2], [12.0, 17.3], [15.0, 19.7], [18.0, 21.3], [19.5, 21.9], [20.25, 14.3, "not fully relaxed"], [21.0, 14.7, "not fully relaxed"]], "PBEsol": [[0.0, 0.0], [3.0, 5.9], [6.0, 10.8], [9.0, 14.8], [12.0, 17.9], [15.0, 20.3], [18.0, 22.0], [21.0, 23.1], [22.5, 23.5], [23.25, 14.9, "not fully relaxed"], [24.0, 15.8, "not fully relaxed"]], "RPBE": [[0.0, 0.5], [3.0, 4.8], [6.0, 8.4], [9.0, 11.3], [12.0, 13.6], [15.0, 15.2], [18.0, 16.3], [18.75, 16.6], [19.5, 10.8, "not fully relaxed"], [21.0, 11.1, "not fully relaxed"]]}, "strength_GPa": {"r²SCAN": 21.9, "PBEsol": 23.5, "RPBE": 16.6}, "r²SCAN_at_the_highest_stress": {"mean_sideways_stress_GPa": 14.7, "shear_stress_on_the_plane_GPa": 0.0}, "r²SCAN_structures": {"most_stretched_bond": {"atoms": "Cu–Cu", "length_A": {"at_0_percent": 2.57, "at_the_highest_stress": 3.19}, "its_nearer_atom_from_a_boundary_A": 2.1}, "roomiest_hole": {"at_0_percent": {"radius_to_the_nearest_nucleus_A": 2.0, "that_atom's_first_distance_from_a_boundary_A": 1}, "at_the_highest_stress": {"radius_to_the_nearest_nucleus_A": 2.2, "that_atom's_first_distance_from_a_boundary_A": 0}, "at_21_percent_not_fully_relaxed": {"radius_to_the_nearest_nucleus_A": 2.6, "that_atom's_first_distance_from_a_boundary_A": 1}}, "largest_sideways_slip_between_neighbours_A": {"at_the_highest_stress": 0.1, "at_21_percent_not_fully_relaxed": 1.3}}}, "result": {"strength_GPa": {"r²SCAN": 21.9, "PBEsol": 23.5, "RPBE": 16.6}, "change_from_the_clean_boundary_percent": {"r²SCAN": 25.3, "PBEsol": 26.5, "RPBE": 29.8}, "agreement": "The methods span 29% of the highest strength. In r²SCAN, PBEsol and RPBE it's stronger than the clean boundary."}, "structure": {"about": "The bicrystal at its highest stress, relaxed in r²SCAN, in Cartesian Å. Its boundaries began near 0.5 and 0.0 of its height.", "cell": [[3.583, 0.0, 0.0], [0.0, 5.665, 0.0], [0.0, 0.0, 27.861]], "atoms": ["Cu 0.91 1.01 -0.01", "Cu 0.91 3.18 1.29", "Cu 2.70 1.41 1.89", "Cu 0.91 5.41 2.34", "Cu 2.70 3.73 3.18", "Cu 0.91 2.00 3.90", "Cu 2.70 0.29 4.57", "Cu 0.91 4.25 5.30", "Cu 2.70 2.55 5.93", "Cu 0.91 0.85 6.61", "Cu 2.70 4.81 7.31", "Cu 0.90 3.11 7.99", "Cu 2.69 1.41 8.62", "Cu 0.90 5.37 9.35", "Cu 2.69 3.66 10.02", "Cu 0.90 1.93 10.73", "Cu 2.69 0.25 11.57", "Cu 0.90 4.24 12.03", "Cu 2.69 2.47 12.64", "Cu 2.69 4.65 13.92", "Cu 2.69 2.48 15.21", "Cu 0.90 4.25 15.82", "Cu 2.69 0.25 16.27", "Cu 0.90 1.94 17.12", "Cu 2.69 3.67 17.83", "Cu 0.90 5.38 18.51", "Cu 2.70 1.41 19.23", "Cu 0.91 3.11 19.87", "Cu 2.70 4.82 20.55", "Cu 0.91 0.86 21.25", "Cu 2.70 2.56 21.93", "Cu 0.91 4.26 22.57", "Cu 2.70 0.30 23.29", "Cu 0.91 2.00 23.95", "Cu 2.70 3.73 24.66", "Cu 0.91 5.42 25.50", "Cu 2.70 1.43 25.97", "Cu 0.91 3.20 26.58", "W 0.90 0.88 13.94", "W 2.70 4.78 27.89"]}, "run_times": ["r²SCAN stresses of the perfect crystal, for its lattice, in VASP (1 atoms): 138 s on 16 vCPUs (AMD EPYC).", "PBEsol stresses of the perfect crystal, for its lattice, in VASP (1 atoms): 50 s on 16 vCPUs (AMD EPYC).", "RPBE stresses of the perfect crystal, for its lattice, in VASP (1 atoms): 86 s on 16 vCPUs (AMD EPYC).", "r²SCAN relaxation in VASP, 21 runs (40 atoms): 963 to 9,472 s each on 32 vCPUs (AMD EPYC, Intel Xeon).", "r²SCAN single point from other starting moments in VASP (40 atoms): 1,046 s on 32 vCPUs (AMD EPYC).", "PBEsol relaxation in VASP, 20 runs (40 atoms): 345 to 6,182 s each on 32 vCPUs (AMD EPYC, Intel Xeon).", "RPBE relaxation in VASP, 19 runs (40 atoms): 453 to 4,009 s each on 32 vCPUs (AMD EPYC, Intel Xeon)."]}